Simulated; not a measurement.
{"formula": "Zr6Si2P", "space_group": "P-62m", "property": "Bader charges", "method": {"name": "r²SCAN, with Bader's analysis of the density", "program": "our DFT code", "known_error": "In our tests on over 100 crystals, our DFT code's and VASP's mean charges of an element differed by 0.01 e in the median, and by about 0.3 e at most, in perchlorates, where our DFT code's match a calculation with all the electrons."}, "notes": ["Sites are numbered by element in the order of the structure's list, and are given only where an element's atoms differ by 0.05 e or more.", "A Bader charge is not an oxidation state: in a salt it's usually smaller, and in an alloy it also counts how the atoms share the space.", "Our own script averages the atoms' charges, and gives any maximum of the density on a bond between two like atoms of a non-metal or metalloid to those atoms.", "Electrons between the atoms, as in an electride, count as an atom's unless the density has a maximum there."], "structure": {"cell": {"a": 7.31, "c": 3.771}, "sites": [["Zr", "3f", 0.2542, 0, 0], ["Zr", "3g", 0.5964, 0, 0.5], ["Si", "2c", "1/3", "2/3", 0], ["P", "1b", 0, 0, 0.5]], "relaxed_in": "r²SCAN", "starting_structure": "a guess, made by putting other elements into a structure that a learned potential had relaxed, and scaling its cell"}, "values": {"mean_charges_e": {"Zr": 1.01, "Si": -1.97, "P": -2.12}, "charges_of_unlike_sites_e": {"Zr1": 0.95, "Zr2": 1.07}, "mean_basin_volumes_Å3": {"Zr": 17.0, "Si": 25.2, "P": 22.1}}, "ground_state": {"method": "r²SCAN", "program": "our DFT code", "energy_above_hull_meV_per_atom": 17, "magnetic_order": "none"}, "run_times": {"this_property": ["Our DFT code, r²SCAN single point with Bader charges (9 atoms, 637 k-points): 27 s on 4 vCPUs (AMD EPYC)."]}}